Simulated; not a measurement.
{"subject": "a clean grain boundary", "material": "RuAl (CsCl type)", "boundary": "Σ3 (110) twist boundary", "method": "Plane-wave PAW DFT in our DFT code, at 0 K, without vibrations or spin–orbit coupling. The cell is a periodic bicrystal of 78 atoms, with two equivalent boundaries about 14 Å apart. r²SCAN relaxed its atoms (to 0.01 eV/Å, from a shaken start in place of the program's test for saddles) and its third vector, with the other two held at r²SCAN's bulk lattice. The boundary's energy is the bicrystal's excess over the perfect crystal, on the same k-points in the plane. The work of separation is the energy to part one boundary into two faces in the same repeat, so it has no plastic work and no larger reconstruction. The faces are as the cut leaves them, and may keep part of the boundary. r²SCAN relaxed the faces on a coarser mesh, and their energy is on the bicrystal's. The values in PBEsol and RPBE are single points on r²SCAN's structures, scaled evenly to each method's own bulk volume. The bicrystal's mesh has 84 k-points, a Gaussian smearing of 0.15 eV is extrapolated to none, and the smooth cutoff's middle is 450 eV in r²SCAN, 450 eV in PBEsol and 450 eV in RPBE. The search for lower electronic states was on for these energies.", "search": "Potentials only proposed the structures. 445 trials, many with annealing, varied the grains' slide and the boundary's number of atoms, in repeats of up to 2 coincidence cells, at the crystal's own composition. Most ran on the learned potential NEP89, and the learned potential PET-MAD ranked the best. The first two searches, which were independent, ended on the same energy. r²SCAN relaxed 2 candidates, and this is the lowest that ended soundly, or the simplest within 0.003 J/m² plus 0.7% of it. The cut is the weakest that the potential found among 63 flat and wavy ones.", "lab_check": "Our energies of conducting compounds' boundaries have no lab check, as we found no usable measurement.", "our_tests": "These are of samples from all our crystals. Of 62 boundaries searched again, about three times as long and from other seeds, 4 fell by 3 to 5% in energy and no other by over 1%. In 30, grains 1.7 times as thick changed the energy by 1.3% on average (at most 6.5%), and the excess volume by 0.03 Å (10% of its mean). Relaxing 13 again, with no symmetry and the program's own tolerances and test for saddles, left 12 within 0.5%, while one grain of the other transformed. On six, VASP's r²SCAN was within 3% of our DFT code's in the work of separation, and in the energy within 4%, or 0.003 J/m² for a twin of 0.02.", "doubts": ["Its work of separation is an upper bound, as a larger repeat or a further search may find a weaker cut."], "geometry": {"disorientation_deg": 60.0, "lower_grain's_directions": {"x": "[1-12]", "y": "[1-1-1]"}, "r²SCAN_lattice_constants_A": [2.983, 2.983, 2.983], "in_series": ["twist on (110), at 70.5° (the twist angle)"]}, "boundary_energy_J_m2": {"r²SCAN": 0.697, "PBEsol": 0.672, "RPBE": 0.61}, "work_of_separation_J_m2": {"r²SCAN": 4.2, "PBEsol": 4.42, "RPBE": 3.54}, "agreement": "The methods agree on the sign of the boundary's energy, and span 12% of r²SCAN's value. The methods agree on the sign of the work of separation, and span 21% of r²SCAN's value.", "r²SCAN_form": {"about": "A bond joins unlike atoms within 3.23 Å, so any between like atoms go uncounted. An atom is disturbed if its nearest shells, of twelve or more atoms, lie, as a root mean square, over a tenth of the shortest bond from their places in either grain. A hole's radius is the distance from its middle to the nearest nucleus. Counts are for one boundary.", "excess_volume_A3_per_A2": 0.14, "repeat_in_coincidence_cells": 1, "repeat's_area_A2": 37.8, "the_boundary's_plane_is": "no mirror or glide plane", "disturbed_atoms_per_nm2": 31.8, "net_bonds_missing_per_nm2": 10.6, "bonds_cut_in_separation_per_nm2": 21.2, "shortest_distances_A": {"bicrystal": {"Al–Al": 2.74, "Al–Ru": 2.51, "Ru–Ru": 2.55}, "bulk": {"Al–Al": 2.98, "Al–Ru": 2.58, "Ru–Ru": 2.98}}, "roomiest_hole's_radius_A": {"bicrystal": 1.88, "bulk": 1.67}}, "r²SCAN_sites": {"about": "The 4 most disturbed of the boundary's unlike sites, and then the bulk's.", "columns": ["element", "height_over_the_boundary_A", "in_each_repeat", "bonds", "shortest_bond_A", "mean_bond_A", "voronoi_volume_A3", "bader_charge_e"], "rows": [["Ru", 0.98, 2, 8, 2.59, 2.63, 13.9, -2.12], ["Al", 1.1, 2, 8, 2.57, 2.6, 13.8, 2.07], ["Al", 1.22, 4, 7, 2.51, 2.57, 13.6, 2.01], ["Ru", 1.09, 4, 7, 2.54, 2.6, 13.6, -1.76], ["Ru", "bulk", null, 8, 2.58, 2.58, 13.3, -2.12], ["Al", "bulk", null, 8, 2.58, 2.58, 13.3, 2.12]]}, "r²SCAN_structure": {"about": "The relaxed bicrystal, in Cartesian Å. One boundary lies at z = 13.91, and the other at about -1.", "cell": [[7.307, 0.0, 0.0], [0.0, 5.167, 0.0], [3.649, 1.709, 27.691]], "atoms": ["Ru 3.61 2.59 0.11", "Ru 1.26 4.30 0.11", "Al 6.09 3.45 0.11", "Al 3.63 0.02 0.23", "Al 1.24 1.70 0.23", "Ru 7.31 2.60 2.22", "Ru 4.87 4.29 2.22", "Al 7.30 5.18 2.22", "Al 4.88 1.71 2.22", "Ru 2.44 0.86 2.29", "Al 2.44 3.44 2.31", "Ru 6.09 0.86 4.34", "Al 6.09 3.45 4.35", "Ru 1.21 4.32 4.35", "Al 1.20 1.74 4.36", "Ru 3.66 2.57 4.36", "Al 3.67 5.15 4.36", "Al 2.43 3.45 6.46", "Ru 2.43 0.87 6.46", "Al 7.31 5.17 6.46", "Ru 7.31 2.58 6.46", "Ru 4.87 4.30 6.47", "Al 4.88 1.71 6.47", "Al 3.64 5.19 8.56", "Ru 3.64 2.60 8.57", "Al 6.10 3.42 8.57", "Ru 6.10 0.84 8.57", "Al 1.22 1.72 8.58", "Ru 1.22 4.31 8.58", "Al 4.87 1.72 10.62", "Ru 4.87 4.31 10.63", "Al 2.43 3.45 10.70", "Al 7.32 5.15 10.71", "Ru 2.43 0.87 10.71", "Ru 7.31 2.57 10.71", "Al 6.07 3.47 12.70", "Al 3.68 5.14 12.70", "Al 8.52 1.72 12.81", "Ru 6.05 0.87 12.82", "Ru 3.69 2.58 12.82", "Ru 8.53 4.30 12.93", "Ru 4.87 4.30 14.90", "Ru 7.35 6.02 15.01", "Ru 2.40 2.57 15.01", "Al 4.87 1.71 15.01", "Al 7.33 3.46 15.13", "Al 2.41 5.13 15.13", "Ru 6.09 2.56 17.11", "Al 6.08 5.15 17.12", "Ru 3.65 6.04 17.12", "Al 3.66 3.45 17.12", "Ru 8.52 4.30 17.20", "Al 8.52 1.71 17.21", "Ru 4.87 4.31 19.24", "Al 4.87 1.73 19.24", "Ru 7.29 6.00 19.25", "Ru 9.75 2.59 19.26", "Al 7.29 3.41 19.26", "Al 9.76 5.18 19.27", "Al 8.51 1.69 21.35", "Al 3.67 3.47 21.35", "Ru 8.51 4.28 21.36", "Ru 3.67 6.05 21.36", "Al 6.08 5.15 21.37", "Ru 6.08 2.57 21.38", "Al 9.74 5.16 23.41", "Ru 9.74 2.58 23.42", "Al 7.30 3.43 23.49", "Ru 7.30 6.01 23.50", "Al 4.88 1.73 23.50", "Ru 4.87 4.31 23.50", "Al 8.55 1.75 25.48", "Al 3.62 3.41 25.49", "Al 6.08 5.16 25.60", "Ru 8.56 4.31 25.61", "Ru 3.61 6.02 25.61", "Ru 6.09 2.58 25.72", "Ru 9.74 2.57 27.69"]}, "notes_on_the_results": {"doubts": ["In r²SCAN the cleaved cell is spin-polarised."]}, "run_times": ["search for the boundary's low forms, on the learned potential NEP89 (in LAMMPS) and the learned potential PET-MAD, 2 runs: 310 to 417 s each on 16 vCPUs (AMD EPYC).", "r²SCAN relaxation of the bulk, in our DFT code (2 atoms): 21 s on 16 vCPUs (AMD EPYC).", "r²SCAN relaxation of one form of the boundary, with single points of it and of the perfect crystal, in our DFT code, 2 runs (72 to 78 atoms): 187 to 252 s each on 16 vCPUs (AMD EPYC).", "r²SCAN single points of the bicrystal and the perfect crystal, in our DFT code (78 atoms): 598 s on 16 vCPUs (AMD EPYC).", "search for the weakest cut, on the learned potential PET-MAD (78 atoms): 55 s on 16 vCPUs (AMD EPYC).", "r²SCAN relaxation and single point of the cleaved cell, in our DFT code (78 atoms): 1,310 s on 16 vCPUs (AMD EPYC).", "PBEsol relaxation of the bulk, in our DFT code (2 atoms): 11 s on 16 vCPUs (AMD EPYC).", "PBEsol single points of the bicrystal and the perfect crystal, in our DFT code (78 atoms): 306 s on 16 vCPUs (AMD EPYC).", "PBEsol single point of the cleaved cell, in our DFT code (78 atoms): 275 s on 16 vCPUs (AMD EPYC).", "RPBE relaxation of the bulk, in our DFT code (2 atoms): 16 s on 16 vCPUs (AMD EPYC).", "RPBE single points of the bicrystal and the perfect crystal, in our DFT code (78 atoms): 323 s on 16 vCPUs (AMD EPYC).", "RPBE single point of the cleaved cell, in our DFT code (78 atoms): 296 s on 16 vCPUs (AMD EPYC)."]}